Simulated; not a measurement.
{"formula": "BaSc2Pt9", "space_group": "R-3m", "property": "plasma frequency and Fermi velocity", "method": {"name": "r²SCAN", "program": "The DFT code and BoltzTraP2 26.3.1", "known_error": "In our tests on 28 metals, its plasma frequencies missed the measured ones by 13% in the median and were mostly too high, most of all in the magnets Fe and FeSn, at 1.7 and 2.6 times the measured."}, "notes": ["BoltzTraP2 interpolated the bands from 663 irreducible k-points. The sums over the Fermi surface are at 300 K, without spin–orbit coupling. The plasma frequency is Drude's, unscreened. All electrons are taken to have one mean free path λ, which isn't calculated. Correlations that make electrons heavier are left out."], "structure": {"cell": {"a": 5.409, "c": 25.98}, "sites": [["Ba", "3a", 0, 0, 0], ["Sc", "6c", 0, 0, 0.1441], ["Pt", "3b", 0, 0, 0.5], ["Pt", "6c", 0, 0, 0.3323], ["Pt", "18h", 0.1635, 0.8365, 0.2454]], "relaxed_in": "r²SCAN", "starting_structure": "a guess, made by putting other elements into a known structure and scaling its cell"}, "values": {"plasma_frequency_eV": 3.44, "rms_fermi_velocity_1e5_m_per_s": 3.18, "resistivity_times_mean_free_path_1e-16_ohm_m2": 14.6, "lowest_plasma_frequency_eV": 2.48, "highest_plasma_frequency_eV": 3.82, "resistivity_times_mean_free_path_along_best_axis_1e-16_ohm_m2": 12.1, "resistivity_times_mean_free_path_along_worst_axis_1e-16_ohm_m2": 24.8}, "ground_state": {"method": "r²SCAN", "program": "dft", "energy_above_hull_meV_per_atom": 195, "magnetic_order": "none"}, "notes_on_the_results": {"notes": ["The plasma frequency is 3.82 eV in the ab plane and 2.48 along c, with a root mean square of 3.44. On their own k-mesh, these sums have 0.82 states per eV and atom at the Fermi level.", "The resistivity times λ is 12.1 × 10⁻¹⁶ Ω m² in the ab plane and 24.8 along c, with a harmonic mean of 14.6."]}, "run_times": {"this_property": ["r²SCAN single point with band energies (12 atoms, 242 k-points, bands at 48 k-points): 21 s on 4 vCPUs (AMD EPYC).", "r²SCAN single point with band energies, 6 runs (12 atoms, 242 k-points): from 7 s (bands at 98 k-points) to 39 s (bands at 663 k-points) on 16 vCPUs (AMD EPYC), summing to 2.3 min.", "BoltzTraP2, band interpolation and Boltzmann transport, 4 runs (12 atoms, 8 bands): from 3 s (48 irreducible k-points) to 6 s (663 irreducible k-points) on 4 vCPUs (Intel Xeon), summing to 16 s.", "Together these used 40 vCPU-minutes."]}}